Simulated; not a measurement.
{"material": "Pbca PdS₂(001) on Fd-3m MgAl₂O₄(100)", "family": "junctions of semiconductors and insulators", "design": {"substrate": "MgAl2O4", "film": "PdS2", "fit": 1}, "method": "One abrupt interface between two stoichiometric slabs in vacuum, at 0 K, with the film strained to the substrate. Indices are on the axes of each space group's standard setting. Each crystal was relaxed beforehand in r²SCAN+rVV10 in VASP. The learned potential PET-MAD ranked its faces and endings, and with D3 chose the arrangement, and but for magnetic metals and some other magnets set the film's thinning and inner displacements and each slab's far face, which DFT holds as they are. r²SCAN+rVV10 in our DFT code (PAW, 480 eV, dipole correction) relaxed up to 6 Å on each side of the interface, and the same atoms of each slab alone, for up to three pairs of endings. The values are those of the pair with the highest work of separation less the cost of its two cuts, which is the potential's less what the bare slabs gain in DFT. That pair's bare substrate is then looked up in a table, made once beforehand, of the slabs that this library's calculations relaxed for the same cut of that face. The lowest in the same cell and on the same k-mesh is taken, unless one on another mesh, or in a smaller cell that tiles this one, is clearly lower. Any with more paired anions is passed over. The table's slab is run as it stands, in this cell and on this k-mesh, and here it's 0.81 J/m² lower than the search's own. So the work of separation, the substrate's bare levels and the dipole are that slab's. The bare film is the search's own, and may not be its lowest. The film is then joined to that slab again, as it is wherever under 0.5 J/m² of work is left. On that build the new cell ends 0.56 J/m² below the first, so it's reported, and its positions from the learned potential are that placing's. The single points of both bare slabs are then that build's too, as are the bulk runs that line the slabs up. HSE06's edges are from an earlier build, and keep the places that they have there against the middle of r²SCAN+rVV10's gap. Band edges are those of the unstrained bulk crystals in HSE06, plus any spin–orbit shift, lined up by the atoms' potentials in each slab's middle, and followed to the interface along any field there. The spin–orbit shifts of PdS₂ are HSE06's own, on that build. They're how far the whole zone's edges move, against the mean potential, when the coupling is turned on.", "check_against_measurements": {"summary": "The valence offsets were compared with published measurements on 103 pairs, whatever face was measured, and the conduction offsets on 40, many of them derived from measured gaps. They were 0.91 and 0.93 eV off (root mean square). Half of the valence offsets were within 0.38 eV, but 19 missed by over 1 eV, and the worst by 3.9 eV. Sorted afterwards, those with a face that is said to be made neutral by a partly filled plane, or with a warning of a field, did no better than predicting no change, and those with a gap of over 6 eV were about 1.2 eV off. The work and the dipole are unchecked. About a fifth of the library was added after this comparison: most of its magnets, ordered alloys and semimetals, every crystal of over 24 atoms, and those with Pr, Nd or a noble gas.", "properties": {"valence offset": {"bar": "missed, with a mean error in a change of 0.92 eV, against a bar of 0.35 and 1.76 for predicting no change", "least_change_taken_as_resolved": "0.95 eV"}, "conduction offset": {"bar": "missed, with a mean error in a change of 0.70 eV, against a bar of 0.35 and 1.42 for predicting no change", "least_change_taken_as_resolved": "0.95 eV"}}}, "known_limit": "Our DFT code often warns that a k-mesh, which is shifted off Γ, lacks the crystal's symmetry. For 107 bulk crystals with that warning, the HSE06 gaps were within 0.1 eV of VASP's. Its effect on the slabs is untested.", "warnings": ["Nothing tests how far the two crystals would react in time, or whether this interface could be grown. Other faces, endings or oxygen contents can give very different values."], "caution": "Some of these results are doubtful; see the notes after them.", "substrate": {"formula": "MgAl2O4", "space_group": "Fd-3m", "lattice_lengths_A": [8.062, 8.062, 8.062], "face": "(100)", "cells_in_the_ending": 1, "outer_planes_before_relaxing": "AlO₂, Mg at 1.1 Å, Al₂O₄ at 2.1 Å (the cut goes through a plane of Al₂O₄, and leaves it partly filled, with AlO₂)", "on_the_relaxed_bare_face": "each element's outermost atom lies at a depth of 0.0 Å for O, 1.0 Å for Al and 1.2 Å for Mg", "hse06_gap_eV": 7.27, "r2scan_rvv10_gap_without_spin_orbit_coupling_eV": 6.23, "spin_orbit_coupling_included": false, "bare_ionisation_energy_eV": 8.95, "bare_electron_affinity_eV": 1.68}, "film": {"formula": "PdS2", "space_group": "Pbca", "lattice_lengths_A": [5.48, 5.559, 7.543], "face": "(001)", "cells_in_the_ending": 1, "outer_planes_before_relaxing": "S₂, Pd₂ at 0.6 Å, S₂ at 1.2 Å", "on_the_relaxed_bare_face": "each element's outermost atom lies at a depth of 0.0 Å for S and 0.6 Å for Pd", "note": "The lattice lengths are the unstrained crystal's, and the bare levels the strained film's.", "hse06_gap_eV": 0.87, "r2scan_rvv10_gap_without_spin_orbit_coupling_eV": 0.13, "spin_orbit_coupling_included": true, "bare_ionisation_energy_eV": 5.41, "bare_electron_affinity_eV": 4.54}, "fit": "1 cell of PdS₂(001) on 1 of MgAl₂O₄(100), with [100] along [011], in 32.5 Å² and 99 atoms; the film is strained by +4.0% and +2.5% in the plane and −5.9% along its normal", "values": {"valence_offset_eV": null, "conduction_offset_eV": null, "work_of_separation_J_per_m2": null, "shortest_distance_across_A": null, "interface_dipole_eV": null, "alignment": null}, "standard_errors": {}, "definitions": {"valence_offset_eV": "The film's valence edge less the substrate's.", "conduction_offset_eV": "The film's conduction edge less the substrate's.", "work_of_separation_J_per_m2": "The energy to part the interface into two relaxed slabs, with the film still strained.", "shortest_distance_across_A": "The shortest distance between an atom of the substrate and one of the film.", "interface_dipole_eV": "How far joining raises the film's levels against the substrate's, from where a common vacuum level puts them."}, "search": ["MgAl₂O₄ ends, before relaxing and in one cell of its face, in AlO₂, Mg at 1.1 Å, Al₂O₄ at 2.1 Å (the cut goes through a plane of Al₂O₄, and leaves it partly filled, with AlO₂)", "PdS₂ ends, before relaxing and in one cell of its face, in S₂, Pd₂ at 0.6 Å, S₂ at 1.2 Å"], "other_endings": [], "bonding": null, "structure": {"cell_A": [[5.7, 0.0, 0.0], [0.0, 5.7, 0.0], [0.0, 0.0, 53.76]], "symbols": "O Al O Mg O O Al Al O O Mg O O Al Al O O Mg O O Al Al O O Mg O O Al Al O O Mg O O Al Al O O Mg O O Al Al O O Mg O O Al Al O O Mg O O Al Al O O Mg O Al O S S Pd Pd S S S S Pd Pd S S S S Pd Pd S S S S Pd Pd S S S S Pd Pd S S S S Pd Pd S S", "substrate_atoms": 63, "positions_from_the_learned_potential_A": [[1.28, 3.2, 7.02], [5.66, 3.94, 7.66], [4.09, 4.57, 7.57], [2.75, 3.1, 8.2], [5.61, 1.12, 9.27], [0.09, 4.37, 9.4], [4.18, 5.61, 9.31], [1.35, 0.05, 9.63], [2.71, 4.44, 9.64], [2.79, 1.27, 9.37], [0.01, 2.7, 10.44], [1.56, 0.08, 11.44], [4.09, 0.01, 11.32], [2.87, 1.45, 11.46], [2.83, 4.28, 11.48], [4.12, 2.85, 11.56], [1.57, 2.84, 11.58], [5.64, 5.7, 12.48], [2.85, 4.12, 13.38], [2.85, 1.58, 13.38], [1.43, 2.85, 13.48], [4.28, 2.85, 13.48], [0.0, 1.58, 13.59], [0.0, 4.12, 13.59], [2.85, 0.0, 14.49], [4.43, 2.85, 15.39], [1.27, 2.85, 15.39], [0.0, 4.28, 15.5], [0.0, 1.43, 15.5], [1.27, 0.0, 15.61], [4.43, 0.0, 15.61], [2.85, 2.85, 16.51], [0.0, 1.27, 17.41], [0.0, 4.43, 17.41], [4.28, 0.0, 17.51], [1.43, 0.0, 17.51], [2.85, 4.43, 17.62], [2.85, 1.27, 17.62], [0.0, 2.85, 18.52], [1.58, 0.0, 19.42], [4.12, 0.0, 19.42], [2.85, 1.43, 19.53], [2.85, 4.28, 19.53], [4.12, 2.85, 19.64], [1.58, 2.85, 19.64], [0.0, 0.04, 20.52], [2.85, 4.09, 21.46], [2.85, 1.58, 21.46], [1.39, 2.8, 21.56], [4.31, 2.8, 21.56], [0.0, 1.63, 21.54], [0.0, 4.18, 21.68], [2.85, 5.69, 22.48], [4.38, 2.93, 23.52], [1.32, 2.93, 23.52], [0.0, 4.32, 23.47], [4.34, 1.47, 24.68], [1.44, 5.49, 23.92], [4.26, 5.49, 23.92], [2.85, 3.84, 24.45], [0.0, 1.56, 25.67], [1.36, 1.47, 24.68], [2.85, 1.97, 25.39], [1.17, 3.15, 46.73], [5.27, 0.3, 46.74], [4.65, 3.8, 46.14], [1.78, 0.95, 46.14], [2.42, 4.43, 45.65], [4.02, 1.58, 45.65], [5.26, 4.46, 43.17], [1.17, 1.61, 43.16], [1.79, 3.83, 42.62], [4.64, 0.98, 42.62], [4.02, 3.2, 42.07], [2.41, 0.34, 42.07], [1.16, 3.2, 39.62], [5.26, 0.35, 39.63], [4.64, 3.84, 39.08], [1.79, 0.99, 39.08], [2.41, 4.47, 38.53], [4.02, 1.62, 38.52], [5.27, 4.46, 36.08], [1.17, 1.61, 36.08], [1.79, 3.83, 35.53], [4.64, 0.98, 35.53], [4.02, 3.2, 34.98], [2.41, 0.34, 34.98], [1.16, 3.2, 32.53], [5.26, 0.35, 32.53], [4.64, 3.84, 31.98], [1.79, 0.99, 31.98], [2.41, 4.47, 31.43], [4.01, 1.62, 31.43], [5.26, 4.45, 28.96], [1.16, 1.6, 28.96], [1.8, 3.82, 28.46], [4.62, 0.96, 28.46], [4.0, 3.17, 27.87], [2.42, 0.32, 27.87]], "relaxed_positions_A": [[1.28, 3.2, 7.02], [5.66, 3.94, 7.66], [4.09, 4.57, 7.57], [2.75, 3.1, 8.2], [5.61, 1.12, 9.27], [0.09, 4.37, 9.4], [4.18, 5.61, 9.31], [1.35, 0.05, 9.63], [2.71, 4.44, 9.64], [2.79, 1.27, 9.37], [0.01, 2.7, 10.44], [1.56, 0.08, 11.44], [4.09, 0.01, 11.32], [2.87, 1.45, 11.46], [2.83, 4.28, 11.48], [4.12, 2.85, 11.56], [1.57, 2.84, 11.58], [5.64, 5.7, 12.48], [2.85, 4.12, 13.38], [2.85, 1.58, 13.38], [1.43, 2.85, 13.48], [4.28, 2.85, 13.48], [0.0, 1.58, 13.59], [0.0, 4.12, 13.59], [2.85, 0.0, 14.49], [4.43, 2.85, 15.39], [1.27, 2.85, 15.39], [0.0, 4.28, 15.5], [0.0, 1.43, 15.5], [1.27, 0.0, 15.61], [4.43, 0.0, 15.61], [2.85, 2.85, 16.51], [0.0, 1.27, 17.41], [0.0, 4.43, 17.41], [4.28, 0.0, 17.51], [1.43, 0.0, 17.51], [2.85, 4.43, 17.62], [2.85, 1.27, 17.62], [0.0, 2.85, 18.52], [1.58, 0.0, 19.42], [4.12, 0.0, 19.42], [2.85, 1.43, 19.53], [2.85, 4.28, 19.53], [4.12, 2.85, 19.64], [1.58, 2.85, 19.64], [0.0, 0.05, 20.52], [2.85, 4.09, 21.45], [2.85, 1.58, 21.47], [1.39, 2.8, 21.57], [4.31, 2.81, 21.56], [0.0, 1.64, 21.55], [0.0, 4.18, 21.68], [2.85, 5.68, 22.48], [4.38, 2.94, 23.53], [1.32, 2.94, 23.54], [0.0, 4.33, 23.48], [4.35, 1.47, 24.66], [1.44, 5.5, 23.92], [4.26, 5.5, 23.92], [2.86, 3.86, 24.51], [-0.0, 1.54, 25.67], [1.36, 1.46, 24.68], [2.86, 1.97, 25.37], [1.15, 3.14, 46.71], [5.26, 0.3, 46.71], [4.64, 3.79, 46.12], [1.77, 0.94, 46.12], [2.4, 4.43, 45.62], [4.01, 1.58, 45.62], [5.25, 4.46, 43.14], [1.15, 1.61, 43.14], [1.78, 3.82, 42.59], [4.63, 0.97, 42.59], [4.01, 3.19, 42.05], [2.4, 0.34, 42.05], [1.15, 3.2, 39.6], [5.24, 0.35, 39.6], [4.62, 3.83, 39.05], [1.77, 0.98, 39.05], [2.4, 4.46, 38.5], [4.0, 1.62, 38.5], [5.25, 4.46, 36.05], [1.16, 1.61, 36.05], [1.78, 3.82, 35.5], [4.63, 0.97, 35.5], [4.01, 3.19, 34.95], [2.4, 0.34, 34.95], [1.15, 3.2, 32.5], [5.24, 0.35, 32.5], [4.62, 3.83, 31.95], [1.77, 0.98, 31.95], [2.4, 4.47, 31.4], [4.0, 1.62, 31.4], [5.25, 4.47, 28.95], [1.16, 1.59, 28.93], [1.79, 3.81, 28.44], [4.63, 0.97, 28.39], [4.0, 3.21, 27.83], [2.42, 0.29, 27.87]], "largest_force_eV_per_A": 0.017}, "notes_on_the_results": {"warnings": ["MgAl₂O₄'s bare levels, and so the dipole, are those of its partly filled plane, and may be far from a real surface's. So may the line-up, where the crystals hardly bond.", "Alone, the slab of PdS₂ has states deep in its gap, as a face that isn't fully reconstructed does. Its bare levels, the dipole and the work may therefore be far from a real surface's, and so may the line-up where the crystals hardly bond.", "The joined cell has next to no gap in r²SCAN, so the offsets depend on how the states there are filled.", "The joined cell has rearranged, moving an atom of O in MgAl₂O₄ by 2.8 Å, and another search could end elsewhere.", "Alone, the slab of MgAl₂O₄ has rearranged, moving an atom of O by 2.8 Å, much as in the joined cell. Its bare levels are that slab's, and the work is measured against it.", "The comparison with measurements had each search's own bare slabs and joined cell, so it doesn't test a work that is found this way.", "The comparison with measurements had no search of the whole zone, and took every spin–orbit shift from r²SCAN, so it doesn't test how the edges of PdS₂ are found here."], "why_null": "Values of valence_offset_eV, conduction_offset_eV, work_of_separation_J_per_m2, shortest_distance_across_A, interface_dipole_eV, alignment and bonding that aren't known to be sound are left out."}, "run_times": ["structure search with the learned potential PET-MAD and D3 (99 atoms): 152 s on 16 vCPUs (AMD EPYC).", "r²SCAN+rVV10 potentials and edges of a bulk crystal in our DFT code, 2 runs (12 to 14 atoms): 4 to 5 s each on 16 vCPUs (AMD EPYC).", "HSE06 band edges of a bulk crystal in our DFT code, 2 runs (12 to 14 atoms): 8 to 11 s each on 16 vCPUs (AMD EPYC, Intel Xeon).", "r²SCAN+rVV10 relaxation of a slab in our DFT code, 3 runs (36 to 99 atoms): 42 to 281 s each on 16 vCPUs (Intel Xeon).", "r²SCAN+rVV10 single point of a slab in our DFT code, 3 runs (36 to 99 atoms): 25 to 113 s each on 16 vCPUs (Intel Xeon).", "r²SCAN+rVV10 single point of the table's slab in our DFT code (63 atoms): 21 s on 16 vCPUs (AMD EPYC).", "r²SCAN+rVV10 single point of a slab in our DFT code, 4 runs (36 to 99 atoms): 34 to 563 s each on 8 vCPUs (AMD EPYC, Intel Xeon).", "potentials and band edges of a bulk crystal in our DFT code, in r²SCAN+rVV10, 2 runs (12 to 14 atoms): 6 to 9 s each on 16 vCPUs (AMD EPYC).", "search of a film's placings with the learned potential PET-MAD and D3 (99 atoms): 44 s on 16 vCPUs (Intel Xeon).", "r²SCAN+rVV10 relaxation of a slab in our DFT code (99 atoms): 408 s on 16 vCPUs (Intel Xeon).", "HSE06 band edges of MgAl₂O₄, at listed points and over the zone, in our DFT code (14 atoms): 17 s on 16 vCPUs (AMD EPYC).", "HSE06 band edges of PdS₂, at listed points and over the zone, in our DFT code (12 atoms): 15 s on 16 vCPUs (AMD EPYC).", "HSE06 band edges of PdS₂ over the zone, without and with spin–orbit coupling, each started from r²SCAN, in our DFT code (12 atoms): 177 s on 16 vCPUs (Intel Xeon)."]}